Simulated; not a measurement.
{"material": "P-3m1 SrMg₂As₂(10-11) on F-43m BN(110)", "family": "junctions of semiconductors and insulators", "design": {"substrate": "BN F-43m", "film": "SrMg2As2", "fit": 1}, "method": "One abrupt interface between two stoichiometric slabs in vacuum, at 0 K, with the film strained to the substrate. Indices are on the axes of each space group's standard setting. Each crystal was relaxed beforehand in r²SCAN+rVV10 in VASP. The learned potential PET-MAD ranked its faces and endings, and with D3 chose the arrangement, and but for magnetic metals and some other magnets set the film's thinning and inner displacements and each slab's far face, which DFT holds as they are. r²SCAN+rVV10 in our DFT code (PAW, 480 eV, dipole correction) relaxed up to 6 Å on each side of the interface, and the same atoms of each slab alone, for up to three pairs of endings. The values are those of the pair with the highest work of separation less the cost of its two cuts, which is the potential's less what the bare slabs gain in DFT. Band edges are those of the unstrained bulk crystals in HSE06, plus any spin–orbit shift from r²SCAN in VASP, lined up by the atoms' potentials in each slab's middle, and followed to the interface along any field there.", "check_against_measurements": {"summary": "The valence offsets were compared with published measurements on 103 pairs, whatever face was measured, and the conduction offsets on 40, many of them derived from measured gaps. They were 0.91 and 0.93 eV off (root mean square). Half of the valence offsets were within 0.38 eV, but 19 missed by over 1 eV, and the worst by 3.9 eV. Sorted afterwards, those with a face that is said to be made neutral by a partly filled plane, or with a warning of a field, did no better than predicting no change, and those with a gap of over 6 eV were about 1.2 eV off. The work and the dipole are unchecked. About a fifth of the library was added after this comparison: most of its magnets, ordered alloys and semimetals, every crystal of over 24 atoms, and those with Pr, Nd or a noble gas.", "properties": {"valence offset": {"bar": "missed, with a mean error in a change of 0.92 eV, against a bar of 0.35 and 1.76 for predicting no change", "least_change_taken_as_resolved": "0.95 eV"}, "conduction offset": {"bar": "missed, with a mean error in a change of 0.70 eV, against a bar of 0.35 and 1.42 for predicting no change", "least_change_taken_as_resolved": "0.95 eV"}}}, "known_limit": "Our DFT code often warns that a k-mesh, which is shifted off Γ, lacks the crystal's symmetry. For 107 bulk crystals with that warning, the HSE06 gaps were within 0.1 eV of VASP's. Its effect on the slabs is untested.", "warnings": ["Nothing tests how far the two crystals would react in time, or whether this interface could be grown. Other faces, endings or oxygen contents can give very different values."], "substrate": {"formula": "BN", "space_group": "F-43m", "lattice_lengths_A": [3.611, 3.611, 3.611], "face": "(110)", "cells_in_the_ending": 1, "outer_planes_before_relaxing": "BN, BN at 1.3 Å, BN at 2.6 Å", "on_the_relaxed_bare_face": "each element's outermost atom lies at a depth of 0.0 Å for N and 0.2 Å for B", "hse06_gap_eV": 5.79, "r2scan_rvv10_gap_without_spin_orbit_coupling_eV": 4.96, "spin_orbit_coupling_included": false, "bare_ionisation_energy_eV": 7.96, "bare_electron_affinity_eV": 2.17}, "film": {"formula": "SrMg2As2", "space_group": "P-3m1", "lattice_lengths_A": [4.402, 4.402, 7.389], "face": "(10-11)", "cells_in_the_ending": 1, "outer_planes_before_relaxing": "Mg, SrAs at 0.9 Å, As at 1.2 Å, Mg at 2.0 Å", "on_the_relaxed_bare_face": "each element's outermost atom lies at a depth of 0.0 Å for Mg, 0.4 Å for As and 0.7 Å for Sr", "note": "The lattice lengths are the unstrained crystal's, and the bare levels the strained film's.", "hse06_gap_eV": 1.86, "r2scan_rvv10_gap_without_spin_orbit_coupling_eV": 1.7, "spin_orbit_coupling_included": true, "bare_ionisation_energy_eV": 4.0, "bare_electron_affinity_eV": 2.14}, "fit": "1 cell of SrMg₂As₂(10-11) on 4 of BN(110), with [1-210] along [1-1-2], in 36.9 Å² and 118 atoms; the film is strained by +4.9% and −4.0% in the plane and +0.2% along its normal", "values": {"valence_offset_eV": 3.28, "conduction_offset_eV": -0.65, "work_of_separation_J_per_m2": 0.64, "shortest_distance_across_A": 2.14, "interface_dipole_eV": -0.67, "alignment": "straddling (type I), with the lower conduction edge in SrMg₂As₂ and the higher valence edge in SrMg₂As₂"}, "standard_errors": {}, "definitions": {"valence_offset_eV": "The film's valence edge less the substrate's.", "conduction_offset_eV": "The film's conduction edge less the substrate's.", "work_of_separation_J_per_m2": "The energy to part the interface into two relaxed slabs, with the film still strained.", "shortest_distance_across_A": "The shortest distance between an atom of the substrate and one of the film.", "interface_dipole_eV": "How far joining raises the film's levels against the substrate's, from where a common vacuum level puts them."}, "search": ["the learned potential PET-MAD, with D3's dispersion, relaxed 32 placings, and has a work of separation of 0.76 J/m² for this one", "BN ends, before relaxing and in one cell of its face, in BN, BN at 1.3 Å, BN at 2.6 Å", "SrMg₂As₂ ends, before relaxing and in one cell of its face, in Mg, SrAs at 0.9 Å, As at 1.2 Å, Mg at 2.0 Å"], "other_endings": [], "bonding": "shortest distance across 2.14 Å (Mg–N, the film's atom first); contacts within 1.17 times their covalent radii and 0.7 Å of both atoms' shortest: Mg–N 2.7 per nm² at 2.14 Å", "structure": {"cell_A": [[2.553, 3.611, 0.0], [-7.659, 3.611, 0.0], [0.0, 0.0, 48.0]], "symbols": "B N B N B N B N B N B N B N B N B N B N B N B N B N B N B N B N B N B N B N B N B N B N B N B N B N B N B N B N B N B N B N B N B N B N B N B N B N B N B N B N B N B N B N B N Mg As Sr As Mg Mg As Sr As Mg Mg As Sr As Mg Mg As Sr As Mg Mg As Sr As Mg Mg As Sr As Mg", "substrate_atoms": 88, "positions_from_the_learned_potential_A": [[-5.11, 7.03, 7.52], [-3.83, 6.38, 7.3], [-3.83, 5.41, 8.52], [-5.11, 4.53, 8.54], [-5.11, 3.61, 9.86], [-3.83, 6.32, 9.84], [-3.83, 5.42, 11.11], [-5.11, 4.51, 11.11], [-7.66, 3.61, 12.39], [-3.83, 6.32, 12.39], [-3.83, 5.42, 13.67], [-5.11, 4.51, 13.67], [-5.11, 3.61, 14.94], [-3.83, 6.32, 14.94], [-3.83, 5.42, 16.22], [-5.11, 4.51, 16.22], [-5.11, 3.61, 17.46], [-3.83, 6.32, 17.5], [-3.83, 5.41, 18.79], [-5.11, 4.55, 18.81], [-5.09, 3.45, 19.83], [-3.83, 6.38, 20.06], [-5.11, 3.42, 7.52], [-3.83, 2.76, 7.3], [-1.28, 5.41, 8.52], [-2.55, 4.53, 8.54], [-2.55, 3.61, 9.86], [-3.83, 2.71, 9.84], [-3.83, 1.81, 11.11], [-2.55, 4.51, 11.11], [-5.11, 3.61, 12.39], [-3.83, 2.71, 12.39], [-3.83, 1.81, 13.67], [-2.55, 4.51, 13.67], [-2.55, 3.61, 14.94], [-3.83, 2.71, 14.94], [-3.83, 1.81, 16.22], [-2.55, 4.51, 16.22], [-2.55, 3.61, 17.47], [-3.83, 2.71, 17.5], [-3.83, 1.82, 18.79], [-2.55, 4.54, 18.81], [-2.55, 3.43, 19.83], [-3.83, 2.79, 20.05], [-0.0, 3.42, 7.52], [1.28, 2.76, 7.3], [-6.38, 5.41, 8.52], [-0.0, 0.92, 8.54], [-5.11, 7.22, 9.86], [1.28, 2.71, 9.84], [-6.38, 5.42, 11.11], [0.0, 0.9, 11.11], [0.0, 3.61, 12.39], [1.28, 2.71, 12.39], [-6.38, 5.42, 13.67], [0.0, 0.9, 13.67], [2.55, 3.61, 14.94], [1.28, 2.71, 14.94], [-6.38, 5.42, 16.22], [0.0, 0.9, 16.22], [-5.1, 7.22, 17.46], [1.28, 2.71, 17.49], [1.28, 1.82, 18.79], [0.01, 0.94, 18.79], [-5.11, 7.06, 19.79], [1.28, 2.82, 20.02], [-2.55, 3.42, 7.52], [-1.28, 2.76, 7.3], [-1.28, 1.8, 8.52], [-0.0, 4.53, 8.54], [0.0, 3.61, 9.86], [-1.28, 2.71, 9.84], [-1.28, 1.81, 11.11], [0.0, 4.51, 11.11], [-2.55, 3.61, 12.39], [-1.28, 2.71, 12.39], [-1.28, 1.81, 13.67], [0.0, 4.51, 13.67], [0.0, 3.61, 14.94], [-1.28, 2.71, 14.94], [-1.28, 1.81, 16.22], [0.0, 4.51, 16.22], [-0.0, 3.61, 17.46], [-1.28, 2.71, 17.5], [-1.28, 1.81, 18.78], [-0.01, 4.54, 18.8], [-0.01, 3.43, 19.79], [-1.27, 2.75, 20.06], [-4.53, 3.76, 40.7], [-2.23, 4.78, 40.3], [-1.74, 1.38, 40.01], [-6.4, 5.29, 39.77], [-4.16, 6.33, 38.94], [-1.95, 4.43, 37.66], [-2.2, 1.8, 36.9], [0.85, 2.05, 36.62], [-3.77, 5.94, 36.34], [-4.03, 3.34, 35.63], [-1.87, 1.45, 34.25], [0.42, 2.44, 33.49], [-4.19, 6.34, 33.24], [-3.7, 3.01, 33.0], [-1.41, 4.01, 32.23], [0.75, 2.12, 30.86], [-4.62, 6.72, 30.09], [-4.12, 3.39, 29.85], [-1.08, 3.68, 29.6], [-1.34, 1.07, 28.84], [-4.29, 6.39, 27.46], [-4.54, 3.78, 26.79], [-1.5, 4.05, 26.43], [-1.01, 0.72, 26.21], [-6.38, 5.32, 25.43], [-4.22, 3.41, 24.14], [-1.92, 4.46, 23.36], [-1.46, 1.37, 22.86], [-6.07, 4.86, 22.89], [-3.81, 5.91, 22.21]], "relaxed_positions_A": [[-5.11, 7.03, 7.52], [-3.83, 6.38, 7.3], [-3.83, 5.41, 8.52], [-5.11, 4.53, 8.54], [-5.11, 3.61, 9.86], [-3.83, 6.32, 9.84], [-3.83, 5.42, 11.11], [-5.11, 4.51, 11.11], [-7.66, 3.61, 12.39], [-3.83, 6.32, 12.39], [-3.83, 5.42, 13.67], [-5.11, 4.51, 13.67], [-5.11, 3.61, 14.94], [-3.83, 6.32, 14.94], [-3.83, 5.42, 16.22], [-5.11, 4.51, 16.22], [-5.11, 3.6, 17.49], [-3.83, 6.31, 17.49], [-3.83, 5.39, 18.8], [-5.11, 4.53, 18.8], [-5.11, 3.48, 19.93], [-3.84, 6.33, 20.01], [-5.11, 3.42, 7.52], [-3.83, 2.76, 7.3], [-1.28, 5.41, 8.52], [-2.55, 4.53, 8.54], [-2.55, 3.61, 9.86], [-3.83, 2.71, 9.84], [-3.83, 1.81, 11.11], [-2.55, 4.51, 11.11], [-5.11, 3.61, 12.39], [-3.83, 2.71, 12.39], [-3.83, 1.81, 13.67], [-2.55, 4.51, 13.67], [-2.55, 3.61, 14.94], [-3.83, 2.71, 14.94], [-3.83, 1.81, 16.22], [-2.55, 4.51, 16.22], [-2.55, 3.6, 17.49], [-3.83, 2.71, 17.49], [-3.84, 1.81, 18.83], [-2.55, 4.52, 18.81], [-2.55, 3.43, 19.9], [-3.83, 2.76, 20.05], [-0.0, 3.42, 7.52], [1.28, 2.76, 7.3], [-6.38, 5.41, 8.52], [-0.0, 0.92, 8.54], [-5.11, 7.22, 9.86], [1.28, 2.71, 9.84], [-6.38, 5.42, 11.11], [0.0, 0.9, 11.11], [0.0, 3.61, 12.39], [1.28, 2.71, 12.39], [-6.38, 5.42, 13.67], [0.0, 0.9, 13.67], [2.55, 3.61, 14.94], [1.28, 2.71, 14.94], [-6.38, 5.42, 16.22], [0.0, 0.9, 16.22], [-5.1, 7.21, 17.47], [1.28, 2.71, 17.49], [1.28, 1.8, 18.81], [0.01, 0.92, 18.79], [-5.1, 7.06, 19.82], [1.27, 2.81, 20.02], [-2.55, 3.42, 7.52], [-1.28, 2.76, 7.3], [-1.28, 1.8, 8.52], [-0.0, 4.53, 8.54], [0.0, 3.61, 9.86], [-1.28, 2.71, 9.84], [-1.28, 1.81, 11.11], [0.0, 4.51, 11.11], [-2.55, 3.61, 12.39], [-1.28, 2.71, 12.39], [-1.28, 1.81, 13.67], [0.0, 4.51, 13.67], [0.0, 3.61, 14.94], [-1.28, 2.71, 14.94], [-1.28, 1.81, 16.22], [0.0, 4.51, 16.22], [-0.0, 3.6, 17.47], [-1.28, 2.7, 17.49], [-1.28, 1.79, 18.8], [-0.01, 4.53, 18.79], [-0.01, 3.43, 19.8], [-1.27, 2.72, 20.03], [-4.45, 3.5, 40.43], [-2.15, 4.52, 40.03], [-1.66, 1.12, 39.74], [-6.32, 5.03, 39.5], [-4.08, 6.07, 38.67], [-1.87, 4.16, 37.39], [-2.12, 1.54, 36.63], [0.93, 1.78, 36.35], [-3.69, 5.68, 36.07], [-3.95, 3.08, 35.35], [-1.79, 1.19, 33.98], [0.5, 2.18, 33.21], [-4.11, 6.07, 32.97], [-3.62, 2.75, 32.73], [-1.33, 3.75, 31.96], [0.83, 1.85, 30.59], [-4.54, 6.46, 29.82], [-4.05, 3.13, 29.57], [-1.0, 3.42, 29.33], [-1.26, 0.8, 28.57], [-4.21, 6.13, 27.19], [-4.47, 3.52, 26.48], [-1.43, 3.78, 26.19], [-0.93, 0.47, 25.89], [-6.27, 5.06, 25.16], [-4.16, 3.08, 23.9], [-1.88, 4.15, 23.04], [-1.41, 1.06, 22.73], [-6.0, 4.54, 22.55], [-3.75, 5.63, 22.03]], "largest_force_eV_per_A": 0.053}, "run_times": ["structure search with the learned potential PET-MAD and D3 (118 atoms): 340 s on 16 vCPUs (AMD EPYC).", "r²SCAN+rVV10 potentials and edges of a bulk crystal in our DFT code, 2 runs (2 to 5 atoms): 5 s each on 16 vCPUs (AMD EPYC).", "HSE06 band edges of a bulk crystal in our DFT code, 2 runs (2 to 5 atoms): 6 to 12 s each on 16 vCPUs (AMD EPYC).", "r²SCAN+rVV10 relaxation of a slab in our DFT code, 4 runs (30 to 118 atoms): 16 to 556 s each on 16 vCPUs (AMD EPYC, Intel Xeon).", "r²SCAN+rVV10 single point of a slab in our DFT code, 3 runs (30 to 118 atoms): 39 to 122 s each on 16 vCPUs (AMD EPYC, Intel Xeon)."]}